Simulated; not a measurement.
{"material": "Fm-3m CeO₂(111) on F-43m BP(111)B", "family": "junctions of semiconductors and insulators", "design": {"substrate": "BP", "film": "CeO2", "fit": 1}, "method": "One abrupt interface between two stoichiometric slabs in vacuum, at 0 K, with the film strained to the substrate. Indices are on the axes of each space group's standard setting. Each crystal was relaxed beforehand in r²SCAN+rVV10 in VASP. The learned potential PET-MAD ranked its faces and endings, and with D3 chose the arrangement, and but for magnetic metals and some other magnets set the film's thinning and inner displacements and each slab's far face, which DFT holds as they are. r²SCAN+rVV10 in our DFT code (PAW, 480 eV, dipole correction) relaxed up to 6 Å on each side of the interface, and the same atoms of each slab alone, for up to three pairs of endings. The values are those of the pair whose joined cell has the lowest energy in that DFT, once their unlike far faces are allowed for. The joined cells have the same atoms, and what one far face costs more than another is taken from single points of the same method, on slabs as wide as one repeat of the ending, which have those far faces, as the potential relaxed them, under the same top. Band edges are those of the unstrained bulk crystals in HSE06, plus any spin–orbit shift, lined up by the atoms' potentials in each slab's middle, and followed to the interface along any field there. The spin–orbit shifts of CeO₂ are from r²SCAN in VASP.", "check_against_measurements": {"summary": "The valence offsets were compared with published measurements on 103 pairs, whatever face was measured, and the conduction offsets on 40, many of them derived from measured gaps. They were 0.91 and 0.93 eV off (root mean square). Half of the valence offsets were within 0.38 eV, but 19 missed by over 1 eV, and the worst by 3.9 eV. Sorted afterwards, those with a face that is said to be made neutral by a partly filled plane, or with a warning of a field, did no better than predicting no change, and those with a gap of over 6 eV were about 1.2 eV off. The work and the dipole are unchecked. About a fifth of the library was added after this comparison: most of its magnets, ordered alloys and semimetals, every crystal of over 24 atoms, and those with Pr, Nd or a noble gas.", "properties": {"valence offset": {"bar": "missed, with a mean error in a change of 0.92 eV, against a bar of 0.35 and 1.76 for predicting no change", "least_change_taken_as_resolved": "0.95 eV"}, "conduction offset": {"bar": "missed, with a mean error in a change of 0.70 eV, against a bar of 0.35 and 1.42 for predicting no change", "least_change_taken_as_resolved": "0.95 eV"}}}, "known_limit": "Our DFT code often warns that a k-mesh, which is shifted off Γ, lacks the crystal's symmetry. For 107 bulk crystals with that warning, the HSE06 gaps were within 0.1 eV of VASP's. Its effect on the slabs is untested.", "warnings": ["Nothing tests how far the two crystals would react in time, or whether this interface could be grown. Other faces, endings or oxygen contents can give very different values."], "caution": "Some of these results are doubtful; see the notes after them.", "substrate": {"formula": "BP", "space_group": "F-43m", "lattice_lengths_A": [4.527, 4.527, 4.527], "face": "(111)B", "cells_in_the_ending": 4, "outer_planes_before_relaxing": "B, P₄ at 2.0 Å, B₄ at 2.6 Å", "on_the_relaxed_bare_face": "each element's outermost atom lies at a depth of 0.0 Å for B and 0.6 Å for P", "hse06_gap_eV": 1.95, "r2scan_rvv10_gap_without_spin_orbit_coupling_eV": 1.38, "spin_orbit_coupling_included": false, "bare_ionisation_energy_eV": 5.72, "bare_electron_affinity_eV": 3.78}, "film": {"formula": "CeO2", "space_group": "Fm-3m", "lattice_lengths_A": [5.422, 5.422, 5.422], "face": "(111)", "cells_in_the_ending": 1, "outer_planes_before_relaxing": "O, Ce at 0.8 Å, O at 1.6 Å", "on_the_relaxed_bare_face": "each element's outermost atom lies at a depth of 0.0 Å for O and 0.8 Å for Ce", "note": "The lattice lengths are the unstrained crystal's, and the bare levels the strained film's.", "hse06_gap_eV": 3.48, "r2scan_rvv10_gap_without_spin_orbit_coupling_eV": 2.23, "spin_orbit_coupling_included": true, "bare_ionisation_energy_eV": 7.48, "bare_electron_affinity_eV": 4.01}, "fit": "3 cells of CeO₂(111) on 4 of BP(111)B, with [11-2] along [10-1], in 35.5 Å² and 126 atoms; the film is strained by −3.6% and −3.6% in the plane and +4.6% along its normal", "values": {"valence_offset_eV": -2.62, "conduction_offset_eV": -1.09, "work_of_separation_J_per_m2": 1.05, "shortest_distance_across_A": 1.33, "interface_dipole_eV": -0.86, "alignment": "staggered (type II), with the lower conduction edge in CeO₂ and the higher valence edge in BP"}, "standard_errors": {"valence_offset_eV": 0.2, "conduction_offset_eV": 0.2, "interface_dipole_eV": 0.2}, "definitions": {"valence_offset_eV": "The film's valence edge less the substrate's.", "conduction_offset_eV": "The film's conduction edge less the substrate's.", "work_of_separation_J_per_m2": "The energy to part the interface into two relaxed slabs, with the film still strained.", "shortest_distance_across_A": "The shortest distance between an atom of the substrate and one of the film.", "interface_dipole_eV": "How far joining raises the film's levels against the substrate's, from where a common vacuum level puts them.", "standard_errors": "Rough allowances for tied endings, a field in a slab, charge in r²SCAN's bands or a semimetal's gap on the k-mesh. They aren't statistical, and leave out the method's own error."}, "search": ["the learned potential PET-MAD, with D3's dispersion, relaxed 32 placings of 2 pairs of endings, and has a work of separation of 1.38 J/m² for this one", "BP(111)B is made neutral by a partly filled outer plane, and ends, before relaxing and in 4 cells of its face, in B, P₄ at 2.0 Å, B₄ at 2.6 Å", "CeO₂ ends, before relaxing and in one cell of its face, in O, Ce at 0.8 Å, O at 1.6 Å"], "other_endings": ["in the same DFT with BP ending in P₃, B₄ at 0.7 Å, P₄ at 2.6 Å, which ranks 0.22 J/m² behind: valence offset −2.69 eV, conduction offset −1.16 eV, dipole −1.66 eV and work of separation 1.10 J/m², with a bare ionisation energy of 6.45 eV for BP and O–P nearest across (its joined cell's furthest atom, of B, moved 0.67 Å; less sure, for a field in a slab, charge in r²SCAN's own bands and states deep in a bare slab's gap)"], "bonding": "shortest distance across 1.33 Å (O–B, the film's atom first); contacts within 1.17 times their covalent radii and 0.7 Å of both atoms' shortest: O–B 2.8 per nm² at 1.33 Å", "structure": {"cell_A": [[6.402, 0.0, 0.0], [-3.201, 5.544, 0.0], [0.0, 0.0, 56.0]], "symbols": "B B B P P P P B B B B P P P P B B B B P P P P B B B B P P P P B B B B P P P P B B B B P P P P B B B B P P P P B B B B P P P P B B B B P P P P B O Ce O O Ce O O Ce O O Ce O O Ce O O Ce O O Ce O O Ce O O Ce O O Ce O O Ce O O Ce O O Ce O O Ce O O Ce O O Ce O O Ce O O Ce O", "substrate_atoms": 72, "positions_from_the_learned_potential_A": [[-1.55, 2.75, 6.91], [0.0, 0.06, 6.91], [1.55, 2.75, 6.91], [1.67, 0.9, 7.09], [-0.0, 3.78, 7.09], [4.74, 0.89, 7.09], [3.2, 3.7, 7.14], [0.0, 3.71, 9.13], [1.61, 0.92, 9.13], [3.2, 3.7, 9.18], [4.8, 0.92, 9.13], [3.2, 1.84, 9.79], [1.6, 4.63, 9.79], [0.0, 1.85, 9.78], [-1.59, 4.62, 9.79], [1.6, 4.62, 11.75], [3.2, 1.85, 11.75], [-1.6, 4.62, 11.75], [0.0, 1.85, 11.75], [-1.6, 2.77, 12.4], [-0.0, 0.0, 12.4], [1.6, 2.77, 12.4], [3.2, 0.0, 12.4], [0.0, 0.0, 14.36], [4.8, 2.77, 14.36], [3.2, 0.0, 14.36], [1.6, 2.77, 14.36], [0.0, 3.7, 15.02], [1.6, 0.92, 15.02], [3.2, 3.7, 15.02], [4.8, 0.92, 15.02], [1.6, 0.92, 16.98], [-0.0, 3.7, 16.98], [4.8, 0.92, 16.98], [3.2, 3.7, 16.98], [1.6, 4.62, 17.63], [3.2, 1.85, 17.63], [-1.6, 4.62, 17.63], [0.0, 1.85, 17.63], [3.2, 1.85, 19.59], [1.6, 4.62, 19.59], [-0.0, 1.85, 19.59], [-1.6, 4.62, 19.59], [0.0, 0.0, 20.24], [4.8, 2.77, 20.24], [3.2, 0.0, 20.24], [1.6, 2.77, 20.24], [-1.6, 2.77, 22.2], [-0.0, 0.0, 22.2], [1.6, 2.77, 22.2], [3.2, 0.0, 22.2], [1.6, 0.92, 22.86], [-0.0, 3.7, 22.86], [4.8, 0.92, 22.86], [3.2, 3.7, 22.86], [-0.01, 3.69, 24.83], [1.6, 0.92, 24.8], [3.19, 3.71, 24.82], [4.81, 0.91, 24.81], [3.21, 1.85, 25.37], [1.58, 4.61, 25.56], [-0.0, 1.84, 25.48], [-1.61, 4.62, 25.48], [1.62, 4.64, 27.65], [3.24, 1.88, 27.25], [-1.63, 4.61, 27.45], [-0.02, 1.81, 27.45], [4.78, 2.75, 28.07], [0.03, 0.02, 28.18], [1.64, 2.67, 28.07], [3.12, 0.1, 28.09], [2.37, 1.41, 29.45], [-1.8, 5.2, 49.09], [2.47, 5.19, 48.25], [3.54, 3.35, 47.41], [2.47, 5.19, 45.82], [3.53, 3.35, 44.98], [-1.8, 5.19, 44.15], [3.54, 3.35, 42.56], [-1.8, 5.19, 41.73], [2.47, 5.19, 40.89], [-1.8, 5.19, 39.28], [2.47, 5.19, 38.45], [3.54, 3.35, 37.62], [2.47, 5.19, 36.01], [3.55, 3.34, 35.21], [-1.83, 5.15, 34.31], [3.51, 3.25, 32.7], [-1.85, 5.09, 31.97], [2.43, 5.17, 31.17], [4.6, 1.5, 49.09], [2.47, 1.5, 48.25], [0.34, 5.19, 47.41], [2.47, 1.5, 45.82], [0.33, 5.2, 44.98], [4.6, 1.5, 44.15], [0.34, 5.19, 42.56], [4.6, 1.5, 41.73], [2.47, 1.5, 40.89], [4.6, 1.5, 39.28], [2.47, 1.5, 38.45], [0.34, 5.19, 37.62], [2.47, 1.5, 35.98], [0.34, 5.21, 35.21], [4.66, 1.5, 34.32], [0.28, 5.3, 32.72], [4.72, 1.5, 31.89], [2.47, 1.5, 30.74], [1.4, 3.35, 49.09], [-0.73, 3.35, 48.25], [0.34, 1.5, 47.41], [-0.73, 3.35, 45.82], [0.33, 1.5, 44.98], [1.4, 3.35, 44.15], [0.34, 1.5, 42.56], [1.4, 3.35, 41.73], [-0.73, 3.35, 40.89], [1.4, 3.35, 39.28], [-0.73, 3.35, 38.45], [0.34, 1.5, 37.62], [-0.73, 3.35, 36.01], [0.33, 1.49, 35.21], [1.38, 3.39, 34.31], [0.42, 1.49, 32.7], [1.35, 3.44, 32.01], [-0.7, 3.38, 31.14]], "relaxed_positions_A": [[-1.55, 2.75, 6.91], [0.0, 0.06, 6.91], [1.55, 2.75, 6.91], [1.67, 0.9, 7.09], [-0.0, 3.78, 7.09], [4.74, 0.89, 7.09], [3.2, 3.7, 7.14], [0.0, 3.71, 9.13], [1.61, 0.92, 9.13], [3.2, 3.7, 9.18], [4.8, 0.92, 9.13], [3.2, 1.84, 9.79], [1.6, 4.63, 9.79], [0.0, 1.85, 9.78], [-1.59, 4.62, 9.79], [1.6, 4.62, 11.75], [3.2, 1.85, 11.75], [-1.6, 4.62, 11.75], [0.0, 1.85, 11.75], [-1.6, 2.77, 12.4], [0.0, 0.0, 12.4], [1.6, 2.77, 12.4], [3.2, 0.0, 12.4], [0.0, 0.0, 14.36], [4.8, 2.77, 14.36], [3.2, 0.0, 14.36], [1.6, 2.77, 14.36], [0.0, 3.7, 15.02], [1.6, 0.92, 15.02], [3.2, 3.7, 15.02], [4.8, 0.92, 15.02], [1.6, 0.92, 16.98], [0.0, 3.7, 16.98], [4.8, 0.92, 16.98], [3.2, 3.7, 16.98], [1.6, 4.62, 17.63], [3.2, 1.85, 17.63], [-1.6, 4.62, 17.63], [0.0, 1.85, 17.63], [3.2, 1.85, 19.59], [1.6, 4.62, 19.59], [0.0, 1.85, 19.59], [-1.6, 4.62, 19.59], [0.0, 0.0, 20.24], [4.8, 2.77, 20.24], [3.2, 0.0, 20.24], [1.6, 2.77, 20.24], [-1.6, 2.77, 22.2], [0.0, 0.0, 22.2], [1.6, 2.77, 22.2], [3.2, 0.0, 22.2], [1.6, 0.92, 22.86], [0.0, 3.7, 22.86], [4.8, 0.92, 22.86], [3.2, 3.7, 22.86], [0.01, 3.7, 24.84], [1.6, 0.92, 24.81], [3.2, 3.71, 24.82], [4.82, 0.91, 24.82], [3.22, 1.86, 25.39], [1.6, 4.62, 25.56], [0.01, 1.84, 25.47], [-1.59, 4.62, 25.48], [1.65, 4.65, 27.65], [3.27, 1.89, 27.28], [-1.6, 4.62, 27.44], [0.01, 1.83, 27.43], [4.82, 2.76, 28.09], [0.08, 0.03, 28.19], [1.65, 2.69, 28.07], [3.15, 0.1, 28.09], [2.33, 1.38, 29.46], [-1.83, 5.19, 49.09], [2.44, 5.19, 48.26], [3.51, 3.34, 47.42], [2.44, 5.19, 45.83], [3.51, 3.34, 44.99], [-1.83, 5.19, 44.16], [3.51, 3.34, 42.57], [-1.83, 5.19, 41.73], [2.44, 5.19, 40.9], [-1.83, 5.19, 39.29], [2.44, 5.19, 38.46], [3.51, 3.34, 37.63], [2.44, 5.19, 36.02], [3.51, 3.34, 35.2], [-1.86, 5.15, 34.32], [3.47, 3.25, 32.71], [-1.88, 5.11, 31.94], [2.4, 5.17, 31.17], [4.57, 1.49, 49.09], [2.44, 1.49, 48.26], [0.31, 5.19, 47.42], [2.44, 1.49, 45.83], [0.31, 5.19, 44.99], [4.57, 1.49, 44.16], [0.31, 5.19, 42.57], [4.58, 1.49, 41.73], [2.44, 1.49, 40.9], [4.57, 1.49, 39.29], [2.44, 1.49, 38.46], [0.31, 5.19, 37.63], [2.44, 1.49, 35.99], [0.3, 5.2, 35.19], [4.63, 1.5, 34.32], [0.24, 5.29, 32.74], [4.66, 1.5, 31.93], [2.44, 1.49, 30.77], [1.37, 3.34, 49.09], [-0.76, 3.34, 48.26], [0.31, 1.49, 47.42], [-0.76, 3.34, 45.83], [0.31, 1.49, 44.99], [1.37, 3.34, 44.16], [0.31, 1.49, 42.57], [1.37, 3.34, 41.73], [-0.76, 3.34, 40.9], [1.37, 3.34, 39.29], [-0.76, 3.34, 38.46], [0.31, 1.49, 37.63], [-0.76, 3.34, 36.02], [0.31, 1.49, 35.2], [1.35, 3.38, 34.32], [0.4, 1.49, 32.71], [1.32, 3.42, 31.99], [-0.74, 3.37, 31.15]], "largest_force_eV_per_A": 0.025}, "notes_on_the_results": {"warnings": ["The slab of BP carries a field, by which its levels are put 0.63 eV higher at the interface than in its middle. The values are less sure for that.", "Alone, the slab of BP has states deep in its gap, as a face that isn't fully reconstructed does. Its bare levels, the dipole and the work may therefore be far from a real surface's, and so may the line-up where the crystals hardly bond.", "In r²SCAN's narrower gaps the two crystals' bands overlap, so charge that passes between them may make the offsets too small.", "The joined cell has rearranged, moving an atom of B in BP by 1.7 Å, and another search could end elsewhere.", "Alone, the slab of BP has rearranged, moving an atom of B by 2.2 Å. Its bare levels are that slab's, and the work is measured against it.", "The comparison with measurements ranked the pairs of endings by their works of separation less the learned potential's costs of cutting their faces, and wasn't repeated with this ranking."]}, "run_times": ["structure search with the learned potential PET-MAD and D3 (126 atoms): 473 s on 16 vCPUs (AMD EPYC).", "r²SCAN+rVV10 potentials and edges of a bulk crystal in our DFT code (2 atoms): 6 s on 16 vCPUs (Intel Xeon).", "HSE06 band edges of a bulk crystal in our DFT code (2 atoms): 7 s on 16 vCPUs (Intel Xeon).", "r²SCAN+rVV10 potentials and edges of a bulk crystal in our DFT code (3 atoms): 14 s on 16 vCPUs (AMD EPYC).", "HSE06 band edges of a bulk crystal in our DFT code (3 atoms): 74 s on 16 vCPUs (AMD EPYC).", "r²SCAN+rVV10 relaxation of a slab in our DFT code, 3 runs (54 to 126 atoms): 545 to 6,290 s each on 16 vCPUs (AMD EPYC, Intel Xeon).", "r²SCAN+rVV10 single point of a slab in our DFT code, 3 runs (54 to 126 atoms): 540 to 1,214 s each on 16 vCPUs (Intel Xeon).", "r²SCAN+rVV10 relaxation of a slab in our DFT code, 2 runs (72 atoms): 97 to 103 s each on 16 vCPUs (AMD EPYC, Intel Xeon).", "r²SCAN+rVV10 single point of a slab in our DFT code, 2 runs (72 atoms): 17 to 24 s each on 16 vCPUs (AMD EPYC, Intel Xeon).", "r²SCAN+rVV10 single points of two or three slabs that differ in their far faces, for the ranking, in our DFT code (72 to 80 atoms): 77 s on 16 vCPUs (Intel Xeon).", "HSE06 band edges of BP, at listed points and over the zone, in our DFT code (2 atoms): 7 s on 16 vCPUs (AMD EPYC).", "HSE06 band edges of CeO₂, at listed points and over the zone, in our DFT code (3 atoms): 7 s on 16 vCPUs (AMD EPYC)."]}